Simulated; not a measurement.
{"formula": "Ra(H2S)(SH)2", "space_group": "Pmc2_1", "property": "band gap", "method": {"name": "HSE06, without phonons or spin–orbit coupling, but for the values that name the coupling", "program": "dft", "known_error": "In our tests on crystals other than halides to which it gave 4 to 6 eV, HSE06 missed 14 measured band gaps by 0.4 eV on average, nearly always too narrow, and 28 edges of absorption by as much, either way."}, "notes": ["The change that spin–orbit coupling makes to the gap is from HSE06 made self-consistent with it.", "The remaining notes are on the crystal's structure and ground state.", "Nearly all the compounds of Ra from which the hull is built are copies of like elements' compounds, so a missing competing phase is likelier than usual."], "values": {"band_gap_eV": 4.81, "gap_type": "direct", "valence_top_at": "Γ", "conduction_bottom_at": "Γ", "least_direct_gap_eV": 4.81, "band_gap_with_spin_orbit_eV": 4.74, "least_direct_gap_with_spin_orbit_eV": 4.74}, "structure": {"cell": {"a": 4.685, "b": 8.232, "c": 8.234}, "sites": [["Ra", "2a", 0, 0.1479, 0], ["H", "2b", 0.5, 0.182, 0.3544], ["H", "2b", 0.5, 0.4709, 0.8356], ["H", "4c", 0.2118, 0.3669, 0.5645], ["S", "2a", 0, 0.2568, 0.6032], ["S", "2b", 0.5, 0.04, 0.273], ["S", "2b", 0.5, 0.4295, 0.9938]], "relaxed_in": "r²SCAN+rVV10", "starting_structure": "a guess, made by putting other elements into another crystal's structure, with its cell estimated from like compounds, by learned potentials and a fit to DFT's volumes"}, "ground_state": {"method": "r²SCAN+rVV10", "program": "dft", "energy_above_hull_meV_per_atom": 0, "band_gap_eV": 4.08, "band_gap_with_spin_orbit_eV": 4.02, "magnetic_order": "none"}, "notes_on_the_results": {"notes": ["The remaining notes are on the crystal's structure and ground state.", "Started from a learned potential's guess instead, DFT relaxes the crystal into another form, with space group Pmc2_1 and 19.07 Å³ per atom, which is 4 meV per atom lower."]}, "run_times": {"this_property": ["HSE06 single point, 2 runs (16 atoms): 8 s (16 k-points) and 8 s (12 k-points) on 16 vCPUs.", "HSE06+SOC single point (16 atoms, 12 k-points): 3.1 min on 32 vCPUs (Intel Xeon).", "Together these used 1.7 vCPU-hours."]}}